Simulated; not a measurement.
{"formula": "WSe4At", "space_group": "P-1", "property": "orbital make-up of the electronic states", "method": {"name": "r²SCAN+rVV10, with Löwdin's projections of the states", "program": "our DFT code", "known_error": "In our tests on 61 crystals, our DFT code and VASP agreed within 0.05 eV on a centre and 1 point on a share nine times in ten, but another choice of orbitals often changes a share by 10 to 60% of itself, and typically moves a centre by 0.1 eV, or by 0.3 for an early metal's d and 0.7 for a metal's p."}, "notes": ["Our DFT code projects the states on free atoms' orbitals, made orthogonal by Löwdin's method, and our own script averages over energy, so counts and shares are approximate.", "A shell's centre is the mean energy of the middle 80% of its filled states, over all its element's atoms, and its marks are the means around their 10% and 90% points. Its count includes its share of the bonds, so a formally empty shell has one too.", "Energies are from the valence-band top, and states are counted down to −17 eV. A shell may have gaps between its marks, so its centre is a mean and needn't be a level. Weight in a distant band can pull a mark far out, and the centre too.", "The shares of the highest filled and the lowest empty state are means over any states that are degenerate with them. Those within 0.3 eV can differ, since a flatter band nearby can outweigh that state.", "The rest of the states lies in shells that aren't named, such as most elements' outer s, or in no orbital, as between the atoms. Most metals' empty p shells aren't projected on, so their neighbours' counts and shares take in part of that weight.", "These states are calculated without spin–orbit coupling, which would split At 6p, Se 4p and W 5d.", "The remaining notes are on the crystal's structure and ground state.", "Nearly all the compounds of At from which the hull is built are copies of like elements' compounds, so a missing competing phase is likelier than usual.", "Spin–orbit coupling, left out unless a result names it, is strong in At. In our r²SCAN tests it raised four astatides' formation energies by 0.2 eV per At atom, lowered KAtF₄'s by as much, and narrowed the astatides' gaps by up to 0.9 eV.", "The gap in r²SCAN+rVV10 is typically 20 to 30% too narrow, by our tests.", "With spin–orbit coupling a gap in r²SCAN+rVV10 is usually too narrow, so it needn't be nearer the real one than the gap without."], "caution": "The crystal's structure or ground state is in some doubt; see the notes after the results.", "structure": {"cell": {"a": 6.37, "b": 7.367, "c": 8.764, "alpha": 116.89, "beta": 102.39, "gamma": 100.58}, "sites": [["W", "2i", 0.2207, 0.0005, 0.4995], ["Se", "2i", -0.004, 0.8074, 0.6209], ["Se", "2i", 0.1337, 0.3262, 0.7202], ["Se", "2i", 0.4131, 0.9397, 0.2448], ["Se", "2i", 0.4355, 0.7232, 0.4836], ["At", "2i", 0.2334, 0.3202, 0.0627]], "relaxed_in": "r²SCAN+rVV10", "starting_structure": "a guess, made by putting other elements into another crystal's structure, with its cell estimated from like compounds, by learned potentials and a fit to DFT's volumes"}, "values": {"filled_shells": {"W 5d": {"electrons_per_atom": 4.9, "centre_eV": -3.05, "lower_mark_eV": null, "upper_mark_eV": -0.7}, "Se 4p": {"electrons_per_atom": 4.1, "centre_eV": -3.39, "lower_mark_eV": -6.2, "upper_mark_eV": -1.0}, "At 6p": {"electrons_per_atom": 5.2, "centre_eV": -1.23, "lower_mark_eV": -3.7, "upper_mark_eV": -0.5}}, "shares_within_0.3_eV_of_the_valence_band_top_percent": {"Se 4p": 50, "At 6p": 32, "W 5d": 14, "the rest": 3}, "shares_within_0.3_eV_of_the_conduction_band_bottom_percent": {"Se 4p": 70, "W 5d": 17, "At 6p": 9, "the rest": 5}, "shares_of_the_highest_filled_state_percent": {"Se 4p": 73, "At 6p": 12, "W 5d": 12, "the rest": 2}, "shares_of_the_lowest_empty_state_percent": {"Se 4p": 73, "At 6p": 14, "W 5d": 6, "the rest": 7}}, "ground_state": {"method": "r²SCAN+rVV10", "program": "our DFT code", "energy_above_hull_meV_per_atom": 33, "magnetic_order": "none"}, "notes_on_the_results": {"notes": ["Part of W 5d lies far down, among the s bands, which pull its lower mark down to −8.6 eV, so that isn't given as a value.", "The remaining notes are on the crystal's structure and ground state.", "The crystal's relaxation moved far from the starting structure."]}, "run_times": {"this_property": ["Our DFT code, r²SCAN+rVV10 single point with density of states (12 atoms, 80 k-points, 720-point k-mesh for the density of states): 5.3 min on 16 vCPUs (Intel Xeon)."]}}